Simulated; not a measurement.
{"series": "Defects on a site of O in bixbyite Sc2O3, at the charge +1", "what_changes": "the guest", "about": "These values are gathered from the members' own records, and the series may have further members that aren't given here. A pair of members is compared in the methods that have both. The methods disagree on it if two put it in opposite orders, each by more than any stated margin, and it's otherwise too close to tell if one is within that margin. Signs are counted likewise. A percentage is null where the mean size is within the margin. Agreement between methods doesn't show that they're right.", "quantities": [{"quantity": "the relaxation volume with the Fermi level tied to the conduction band's edge, in Å³", "methods_and_checks": ["Plane-wave PAW DFT, from supercells' stresses, with each method on its own lattice. Against measurements, and as a share of their mean size, HSE06 missed the volumes of 12 dopants in Si, Ge, GaAs and diamond by 20% on average, the pressure shifts of 16 levels in Si, Ge, GaAs and InP by 19%, and the traceless dipoles of 6 defects in Si and diamond by 26%, with every clear sign right. Most of those levels' shifts are largely the band's own. No other host was checked, and so no oxide or nitride."], "members": [{"member": "F on a site of O", "HSE06": 2.6, "DD-r²SCAN": 2.4, "r²SCAN": 2.5}, {"member": "a vacancy of O", "HSE06": 1.9, "DD-r²SCAN": 1.9, "r²SCAN": 2.0}], "agreement": {"margin": 0.7, "all methods": {"on_each_member's_sign": {"agree": 2, "disagree": 0}, "on_each_pair's_order": {"agree": 0, "disagree": 0, "too_close_to_tell": 1}}, "DD-r²SCAN against HSE06": {"on_each_member's_sign": {"agree": 2, "disagree": 0}, "on_each_pair's_order": {"agree": 0, "disagree": 0, "too_close_to_tell": 1}, "mean_difference": -0.1, "mean_absolute_difference_as_percent_of_the_mean_size": 4.4, "mean_absolute_difference_in_changes_between_members_as_percent_of_their_mean_size": 28.6}, "r²SCAN against HSE06": {"on_each_member's_sign": {"agree": 2, "disagree": 0}, "on_each_pair's_order": {"agree": 0, "disagree": 0, "too_close_to_tell": 1}, "mean_difference": 0.0, "mean_absolute_difference_as_percent_of_the_mean_size": 4.4, "mean_absolute_difference_in_changes_between_members_as_percent_of_their_mean_size": 28.6}}}]}